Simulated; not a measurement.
{"reaction": "Co(Me-amd)2 + H → Co(CH3NC(CH2)NCH3)(Me-amd) + H2", "what": "Abstraction in the gas: H takes H from C.", "abbreviations": {"Me-amd": "N,N'-dimethylacetamidinate, C4H9N2"}, "about": "One reaction of two uncharged molecules in the gas. The first is a precursor for atomic layer or chemical vapour deposition, a fragment of one or the product of its earlier exchanges, and the other a co-reactant, etchant, by-product or radical that it may meet. Such reactions run where doses overlap, and are only analogues of those on a surface. The reaction was listed by rule, so the same pair may react faster in another way, and its molecules may never have been made. Each is taken as a monomer, though some, such as BH3 and many of Al's, dimerise. Formulas show which atoms are joined, and no multiple bonds.", "method": {"program": "PySCF 2.15.1, in Gaussian basis sets with density fitting. Elements beyond Kr have scalar-relativistic core potentials, and lighter ones no relativity.", "search": "The learned potential OrbMol-v2 searched each molecule's shapes, conformers and spins. It sought the path from random guesses with the bonds half made, and by drawing the free molecules together, and followed each saddle down on both sides. Isomers of one complex are taken to interconvert freely.", "structures": "The lowest few forms of each molecule and the lowest path's saddles were relaxed in ωB97X-D3(BJ), in def2-TZVP with def2-SVP on C and H. So were that path's intermediates, and the reactants' complex and the deepest one where the potential binds them by over 34 kJ/mol, in one whole spin. That functional also gave the harmonic vibrations (by finite differences), the dipoles, the Mayer bond orders and the Hirshfeld charges, whose free atoms are spherical, spin-restricted Hartree–Fock ones.", "energies": "Single points on those structures in def2-TZVPD, with no counterpoise correction. ωB97M-V is the main method, and each molecule has the spin that is lowest in it. Open shells are unrestricted, and so is a singlet saddle, pair's complex or molecule with a partly filled d shell, where ωB97X-D3(BJ) finds that lower. Those states were tested for stability only in that functional, from which the others start. The d⁰ molecules of Cr, Ru and Os were tested too, unless a doubt says otherwise, but are taken as open shells only where all four functionals prefer that by 8 kJ/mol or more, since exact exchange favours it. Other singlet molecules are restricted and untested. r²SCAN has no exact exchange, and usually puts barriers too low. Spin–orbit coupling is left out, but for the levels of free O, OH and halogen atoms, which are from separate first-order PBE0 runs in our DFT code.", "thermal_terms": "Ideal gases at 1 bar, of rigid rotors with unscaled harmonic vibrations, each in one conformer. The entropy of modes under about 100 cm⁻¹ is damped by Grimme's formula. All the methods share these terms.", "rates": "Transition-state theory from the free reactants over each saddle, with Eckart's tunnelling. That is in series with their meeting, as hard spheres 5 Å across, and with the products' parting, by detailed balance with such a meeting (or for a single product, with its falling apart at kT/h). They're forward rates, in the limit of high pressure, with any complex in a steady state. An error of 10 kJ/mol changes one eightfold at 300 °C. The shared entropies' error can be tenfold too, and isn't in the spread."}, "known_errors": ["Against measurements on small molecules, ωB97M-V missed three of our five marks. Its reaction enthalpies are off by 7 kJ/mol on average (8%) in 27 cases with no transition metal, which passed, and by 20 (24%) in 14 with one, which missed. Its 16 rates of abstraction are off threefold on average, which passed. Its 12 other rates are off twentyfold, and their changes between like cases by 106%, which missed. The worst are its only two of transition metals: Ti(NMe2)4 with NH3 is ten million times too slow, for no known reason, and Fe(CO)4 with H2, which changes spin, 20,000 times too fast. Its 20 activation energies are off by 7 kJ/mol (42%), which missed. In that order CCSD(T), which lacks that Ti case, is off by 6%, 16%, elevenfold, eightfold and 21%. Four more cases have no calculated rate. Nearly all the rates are of silanes and germanes, and none is of Mo, W, Ru, Rh or Ir, nor of an exchange between centres, a silylation, an addition to an oxo or a transfer of O.", "In 47 random cases with a rate, most of them small, a separate search from other random starts gave one over ten times higher in 1 (2%), by 300,000 times, and over ten times lower in 2.", "DFT refines only the potential's lowest saddle for a stage, unless that fails. "], "molecules": {"Co(Me-amd)2": {"spin": "quartet", "other_spins_over_it_kJ_mol": {"doublet": {"ωB97M-V": 30.2, "PW6B95-D3(BJ)": 22.3, "PBE0-D3(BJ)": 30.6, "r²SCAN-D4": 2.8}}, "reacting_bonds": ["C–H 1.10 Å, order 0.94"], "charges_e": ["Co +0.37", "C -0.11"], "dipole_D": 0.03, "symmetry_number": 4}, "H": {"spin": "doublet", "dipole_D": 0.0, "symmetry_number": 1}, "Co(CH3NC(CH2)NCH3)(Me-amd)": {"spin": "quintet", "other_spins_over_it_kJ_mol": {"triplet": {"ωB97M-V": 4.9, "PW6B95-D3(BJ)": -14.2, "PBE0-D3(BJ)": -10.9, "r²SCAN-D4": -70.4}, "singlet, as one determinant that mixes spins (⟨S²⟩ is 1.03 in ωB97M-V), so the pure spin's gap can be twice this": {"ωB97M-V": 23.2, "PW6B95-D3(BJ)": 11.4, "PBE0-D3(BJ)": 19.6, "r²SCAN-D4": -24.2}}, "charges_e": ["Co +0.37"], "dipole_D": 0.01, "symmetry_number": 2}, "H2": {"spin": "singlet", "reacting_bonds": ["H–H 0.76 Å, order 1.00"], "dipole_D": 0.0, "symmetry_number": 2}}, "reaction_enthalpy_at_298_K_kJ_mol": {"ωB97M-V": -21.6, "PW6B95-D3(BJ)": -26.9, "PBE0-D3(BJ)": -20.6, "r²SCAN-D4": -42.1, "range": "21.5 kJ/mol, 77% of their mean size", "signs": "agree"}, "of_which_zero_point_kJ_mol": -9.8, "reaction_entropy_at_298_K_J_mol_K": 19.5, "ωB97M-V_reaction_free_energy_at_1_bar_kJ_mol": {"100 °C": -29.1, "200 °C": -31.7, "300 °C": -34.4, "400 °C": -37.3}, "paths": [{"whole_spin": "quintet", "tries": 224, "path": "The lowest found. A lower one may exist.", "stages": [{"saddle_between": "the reactants' complex and the products' complex, by descents on the potential, whose saddle is like this one", "imaginary_mode_cm-1": "1477i", "enthalpy_over_the_free_reactants_at_298_K_kJ_mol": {"ωB97M-V": 33.8, "PW6B95-D3(BJ)": 24.2, "PBE0-D3(BJ)": 20.2, "r²SCAN-D4": 2.8, "range": "31.0 kJ/mol, 153% of their mean size", "signs": "agree"}, "of_which_zero_point_kJ_mol": -6.3, "entropy_at_298_K_J_mol_K": -93.2, "parting": ["C–H 1.35 Å, order 0.48"], "forming": ["H–H 0.94 Å, order 0.52"], "charge_on_the_first_reactants_atoms_e": 0.01, "spin_on_them": 3.58, "structure_Å": "Co 0.00 0.00 0.00; C 0.02 -2.89 -1.67; H 0.29 -3.41 -0.74; H -0.93 -3.33 -2.04; H 0.80 -3.11 -2.42; N -0.10 -1.47 -1.40; C -0.42 -0.59 -2.34; C -0.67 -0.99 -3.77; H 0.21 -1.51 -4.18; H -0.90 -0.13 -4.41; H -1.51 -1.70 -3.82; N -0.48 0.64 -1.87; C -0.80 1.79 -2.69; H -0.78 2.69 -2.06; H -0.07 1.95 -3.50; H -1.81 1.73 -3.14; C 2.76 0.79 1.70; H 2.94 1.81 2.08; H 3.18 0.08 2.44; H 3.34 0.68 0.78; N 1.36 0.54 1.42; C 0.42 0.56 2.35; C 0.69 0.82 3.79; H 0.96 -0.39 4.32; H -0.17 1.14 4.39; H 1.60 1.38 4.01; N -0.78 0.27 1.86; C -1.96 0.18 2.69; H -2.23 1.15 3.16; H -1.87 -0.57 3.50; H -2.82 -0.11 2.07; H 1.15 -1.24 4.70"}], "lowest_complexes_found": [{"what": "the reactants' complex", "enthalpy_over_the_free_reactants_at_298_K_kJ_mol": {"ωB97M-V": 1.7, "PW6B95-D3(BJ)": -2.1, "PBE0-D3(BJ)": -2.4, "r²SCAN-D4": -7.0, "range": "8.7 kJ/mol, of values near zero", "signs": "too near zero to tell"}, "entropy_at_298_K_J_mol_K": -58.0, "parting": ["C–H 1.10 Å, order 0.94"], "forming": ["H–H 5.03 Å, order 0.00"], "charge_on_the_first_reactants_atoms_e": -0.03, "spin_on_them": 3.07}]}], "rates": {"°C": [100, 200, 300, 400], "log10_rate_constant_cm3_per_molecule_and_s": {"ωB97M-V": [-15.3, -14.4, -13.8, -13.2], "PW6B95-D3(BJ)": [-14.0, -13.4, -12.9, -12.5], "PBE0-D3(BJ)": [-13.5, -12.9, -12.5, -12.2], "r²SCAN-D4": [-11.3, -11.2, -11.0, -10.9], "range": [4.0, 3.2, 2.8, 2.3]}, "ωB97M-V_log10_chance_per_collision": [-6.7, -5.8, -5.2, -4.7], "ωB97M-V_limited_at_300_°C_by": "a saddle", "ωB97M-V_tunnelling_factor_at_the_highest_saddle": [4.7, 2.5, 1.9, 1.6]}, "doubts": ["Some of these results are doubtful; see the notes after them."], "notes_on_the_results": {"doubts": ["Co(CH3NC(CH2)NCH3)(Me-amd) is lower as a triplet in PW6B95-D3(BJ) (14 kJ/mol) and PBE0-D3(BJ) (11 kJ/mol) and r²SCAN-D4 (70 kJ/mol), but every method's values are for the quintet.", "Co(CH3NC(CH2)NCH3)(Me-amd) is lower as a singlet in r²SCAN-D4 (24 kJ/mol), but every method's values are for the quintet."]}, "run_times": ["search over shapes, conformers and spins, with the learned potential OrbMol-v2, 2 runs (30 to 31 atoms): 216 to 229 s each on 16 vCPUs (AMD EPYC, Intel Xeon).", "ωB97X-D3(BJ) relaxations and vibrations, and single points in four functionals, in PySCF, 2 runs (30 to 31 atoms): 16,410 to 22,110 s each on 16 vCPUs (AMD EPYC).", "ωB97X-D3(BJ) relaxations and vibrations, and single points in four functionals, in PySCF, 2 runs (1 to 2 atoms): 3 to 8 s each on 4 vCPUs (AMD EPYC).", "search over shapes, conformers and spins, with the learned potential OrbMol-v2 (2 atoms): 12 s on 4 vCPUs (Intel Xeon).", "search for a reaction's path, with the learned potential OrbMol-v2, 2 runs (32 atoms): 1,301 to 1,429 s each on 16 vCPUs (AMD EPYC).", "ωB97X-D3(BJ) saddle search and vibrations, and single points in four functionals, in PySCF (32 atoms): 12,602 s on 16 vCPUs (AMD EPYC).", "ωB97X-D3(BJ) relaxation of a complex, its vibrations, and single points in four functionals, in PySCF (32 atoms): 12,494 s on 16 vCPUs (Intel Xeon)."]}